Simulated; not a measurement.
{"film": "amorphous In–Ga–Zn oxide (In:Ga:Zn = 1:1:2)", "defect": "one added Cl", "series": "Added Cl atoms in amorphous In–Ga–Zn oxide (In:Ga:Zn = 1:1:2), from site to site", "method": "Plane-wave PAW DFT in our DFT code, at the one k-point (¼, ¼, ¼) and at the film's own fixed lattice. r²SCAN found the structures, with the middle of a smooth cutoff at 330 eV in the searches and then at 540 eV. HSE06, DD-PBE0 and HISS are single points at those structures, at 510 eV. DD-PBE0 has 1/ε∞ = 0.28 of exact exchange, by the film's calculated ε∞, and HISS is a double range-separated hybrid. An even number of electrons was relaxed without spin, and then tested for a lower magnetic state in r²SCAN, but not in the hybrids. \"HSE06, relaxed\" is no single point, but has each structure converged again in HSE06. At each charge DFT relaxed starting structures about the site. Where a first round of those gave a form of the wanted sort, with an even number of electrons, a learned potential proposed more. The lowest form of that sort was taken, which needn't be the lowest in the cell. Where hops were searched, it then settled, step by step, into any lower minimum that it reaches with its charge kept, either over less than 0.2 eV or, if that minimum is no hop away, by a way no higher than its lowest hop. The film wasn't annealed about it. Only the ion Cl⁻ was searched, between the film's atoms or in the place of an O that it pushes out. The first starts lay within about 3.5 Å of the chosen O, and were followed wherever they relaxed to. A hop moves the defect by over 1.5 Å, or changes which anions are bonded to each other. It keeps its charge all the way, and in r²SCAN has a barrier back of at least 0.15 eV. Ways on which the charge leaves for a band weren't aimed at, and don't count. A move of under 2.5 Å counts only if the ion both loses a metal and gains one. Changing places with an O was hardly searched. A hop may only cross the void that it's in, and leaving that can take several times as much, so the lowest doesn't show how mobile it is. A hop's barrier is r²SCAN's highest saddle over the start, with no zero-point energy or correction for images. Where it has several, those within 0.1 eV of that one were tested too, and some lower ones, as where its prefactor is large. Its rate adds the waiting time over any of them that lengthens the wait by a quarter or more in some method. An untested one may still be the slowest. A rate is along that one way, and counts no time in any minimum but the start. A hop's end may fall further. A single hop may be undone, so these aren't the activation energies of diffusion. Climbing-image nudged elastic bands (NEBs) ran towards the likeliest neighbouring minima. A saddle was sought at each hump, and any that converged was relaxed down both sides, until saddles, or NEBs with no hump, joined the two ends, or a few rounds had run. The lowest hops found are given, with each sort of end in turn. Rates are from harmonic transition-state theory with quantum modes and no thermal expansion, times Skodje and Truhlar's tunnelling factor for a parabolic barrier. A prefactor is one saddle's rate divided by exp(−barrier/kT), so it includes the zero-point energy, which the barrier leaves out. Every method's rate has r²SCAN's prefactor, in which any other mode within 15 cm⁻¹ of zero counts as 15. The modes are the whole cell's, at the lower cutoff. Structures and charges are r²SCAN's. A way that was still unjoined after a few rounds of NEBs was dropped, unless those put it under every joined hop, in which case more were run. In, Ga and Zn count as bonded to O, F or N within 2.65, 2.35 and 2.5 Å, and to Cl within 0.35 more. Two anions are bonded within 2.1 Å, or 2.3 with Cl. A metal's count of O leaves out an added O₂. Its bond to O is broken or made if it passes that length by 0.15 Å on both sides.", "film's_making": "The film is modelled by 8 cubic, periodic and stoichiometric cells of 162 atoms, with no surface and no hydrogen of their own. A learned potential cooled each from a melt, at 30 K/ps from 1,900 to 700 K, at no pressure. Most compositions were cooled more slowly, but those like this one then tend to crystallise. r²SCAN relaxed the cells to zero pressure, though a cube keeps a shear stress of about 1 GPa, and aged them: it put a vacancy (neutral, and +2) or a proton at each O, or a hydride beside each metal atom, relaxed, undid that and relaxed again, and kept any form that was over 0.04 eV lower with no O–O or metal–metal bond. A wider search can still find lower ones. A sputtered or ALD film isn't made so, and its structure may differ.", "known_errors": "At 14 sites of seven such defects in two compositions, r²SCAN's search was repeated with about twice the starts and paths. Two, of F and Cl in an O's place, found lower starts and hadn't ended. Of the others' 14 lowest barriers, eight stayed within 0.05 eV, and six fell, by 3 to 23%, so a lower hop is often missed. Converged again in cells four times as large, in r²SCAN at the lower cutoff, 13 barriers moved by 0.06 eV (root mean square; 4% of their mean), and one of them by about 20%. Another, which moves 26 atoms, didn't converge there. At the same structures, 94 r²SCAN barriers, none of them O₂'s, differed in VASP by 0.05 eV (root mean square; 4% of their mean), and the oxide ion's by 9%. Against the RPA at the same structures, 131 barriers of F, Cl, N₂ and the oxide ion differed by 8% in r²SCAN, 4% in HSE06, 5% in DD-PBE0 and 14% in HISS (root mean squares, over their mean of 1.3 eV). These defects' prefactors weren't tested, and nor was the harmonic approximation.", "lab_check": "We know of no measured barrier or rate that is surely this defect's, so these values are unchecked.", "cell": {"atoms": "In18 Ga18 Zn36 O90", "side_Å": 12.79, "film's_density_g/cm³": 5.67}, "site": "cell 2, site 126, an O that was chosen at random, apart from its cell's others", "charges": [{"charge": "−1", "start": {"it_is": "a chloride ion", "its_anions": [{"atom": "Cl", "its_metals_(and_how_many_O_each_has)": "Zn at 2.31 Å (3 O), Zn at 2.62 Å (4 O)", "Bader_charge_e": -0.69}]}, "search": "21 relaxations at neighbouring places, 32 NEBs and 26 saddles, some of which may be the same", "hops": [{"hop": "Cl moves to another place", "its_move_Å": 3.8, "its_metals": {"kept": "Zn", "lost": "Zn", "gained": "InZn"}, "saddles_on_the_way": 2, "film's_change": {"furthest_move": "Cl by 3.80 Å", "move_over_0.5_Å": "1 Cl, 8 O, 1 In and 2 Zn", "bonds_broken": "2 In–O and 4 Zn–O", "bonds_made": "3 In–O and 4 Zn–O"}, "saddle": {"its_unstable_mode_moves_most": "Cl", "its_anions": [{"atom": "Cl", "its_metals_(and_how_many_O_each_has)": "Zn at 2.25 Å (4 O), Zn at 2.31 Å (3 O), In at 2.54 Å (5 O)", "Bader_charge_e": -0.65}], "atoms_within_3.5_Å_of_the_moving_Cl_xyz": "Cl 0.00 0.00 0.00; Zn -1.15 -1.32 -1.42; Zn 2.16 0.36 -0.73; In 0.57 1.27 2.12; O 2.23 1.24 0.94; O -2.65 -0.96 -0.25; O 0.33 -1.20 -2.73; O -1.79 0.63 2.46; O -0.67 -2.63 1.99; O 2.01 1.68 -2.16; O -1.06 -3.26 -0.69", "imaginary_wavenumber_cm⁻¹": 87}, "end": {"it_is": "a chloride ion", "its_anions": [{"atom": "Cl", "its_metals_(and_how_many_O_each_has)": "Zn at 2.35 Å (4 O), Zn at 2.49 Å (3 O), In at 2.58 Å (5 O)", "Bader_charge_e": -0.67}]}, "end_over_the_start_eV": {"r²SCAN": 0.62, "HSE06": 0.67, "DD-PBE0": 0.66, "HISS": 0.67, "HSE06, relaxed": 0.66}, "barrier_eV": {"r²SCAN": 1.06, "HSE06": 1.07, "DD-PBE0": 1.05, "HISS": 1.0, "HSE06, relaxed": 1.07}, "barrier's_range_across_methods": {"eV": 0.07, "percent_of_their_mean": 7}, "zero-point_change_eV": 0.07, "rates": {"100 °C": {"prefactor_THz": 0.017, "log10_of_the_rate_per_second": {"r²SCAN": -4.1, "HSE06": -4.3, "DD-PBE0": -4.0, "HISS": -3.3, "HSE06, relaxed": -4.3}, "range_in_decades": 1.0}, "250 °C": {"prefactor_THz": 0.022, "log10_of_the_rate_per_second": {"r²SCAN": 0.1, "HSE06": 0.0, "DD-PBE0": 0.2, "HISS": 0.7, "HSE06, relaxed": 0.0}, "range_in_decades": 0.7}, "400 °C": {"prefactor_THz": 0.025, "log10_of_the_rate_per_second": {"r²SCAN": 2.5, "HSE06": 2.4, "DD-PBE0": 2.5, "HISS": 2.9, "HSE06, relaxed": 2.3}, "range_in_decades": 0.5}}}, {"hop": "Cl moves to another place", "its_move_Å": 3.59, "its_metals": {"kept": "Zn", "lost": "Zn", "gained": "In2Zn"}, "saddles_on_the_way": 2, "film's_change": {"furthest_move": "Cl by 3.59 Å", "move_over_0.5_Å": "1 Cl, 6 O, 2 Zn and 1 In", "bonds_broken": "2 In–O and 1 Zn–O", "bonds_made": "1 In–O, 1 Ga–O and 3 Zn–O"}, "saddle": {"its_unstable_mode_moves_most": "Cl", "its_anions": [{"atom": "Cl", "its_metals_(and_how_many_O_each_has)": "Zn at 2.28 Å (4 O), In at 2.38 Å (4 O), In at 2.85 Å (6 O)", "Bader_charge_e": -0.64}], "atoms_within_3.5_Å_of_the_moving_Cl_xyz": "Cl 0.00 0.00 0.00; Zn -0.79 -0.24 -2.13; In 1.24 1.47 1.41; O -1.95 -1.37 -1.05; O 1.39 -0.32 2.47; In -2.81 -0.16 0.45; O 2.47 1.39 -0.47; Ga -0.19 -1.17 2.84; O -1.91 -0.47 2.38; Zn 1.39 2.04 -2.07; O 0.75 -1.49 -2.79; O -0.59 1.43 -3.03; O -0.31 2.27 2.60; Zn 2.22 -2.21 -1.51", "imaginary_wavenumber_cm⁻¹": 71}, "end": {"it_is": "a chloride ion", "its_anions": [{"atom": "Cl", "its_metals_(and_how_many_O_each_has)": "Zn at 2.44 Å (4 O), In at 2.45 Å (4 O), In at 2.63 Å (4 O), Zn at 2.85 Å (4 O)", "Bader_charge_e": -0.63}]}, "end_over_the_start_eV": {"r²SCAN": 1.08, "HSE06": 1.1, "DD-PBE0": 1.11, "HISS": 1.24, "HSE06, relaxed": 1.11}, "barrier_eV": {"r²SCAN": 1.77, "HSE06": 1.84, "DD-PBE0": 1.84, "HISS": 1.94, "HSE06, relaxed": 1.85}, "barrier's_range_across_methods": {"eV": 0.17, "percent_of_their_mean": 9}, "zero-point_change_eV": -0.01, "rates": {"100 °C": {"prefactor_THz": 0.4, "log10_of_the_rate_per_second": {"r²SCAN": -12.4, "HSE06": -13.2, "DD-PBE0": -13.3, "HISS": -14.6, "HSE06, relaxed": -13.4}, "range_in_decades": 2.3}, "250 °C": {"prefactor_THz": 0.36, "log10_of_the_rate_per_second": {"r²SCAN": -5.5, "HSE06": -6.1, "DD-PBE0": -6.2, "HISS": -7.1, "HSE06, relaxed": -6.2}, "range_in_decades": 1.6}, "400 °C": {"prefactor_THz": 0.35, "log10_of_the_rate_per_second": {"r²SCAN": -1.7, "HSE06": -2.2, "DD-PBE0": -2.3, "HISS": -3.0, "HSE06, relaxed": -2.3}, "range_in_decades": 1.3}}}], "barriers_of_the_other_hops_that_were_found,_in_r²SCAN_at_the_lower_cutoff_eV": [1.95, 2.06, 2.15, 2.37, 2.38]}], "note_on_the_runs": "A run of rough relaxations has up to four, with the time of all and the steps of the longest.", "run_times": ["rough r²SCAN relaxations of a search, in our DFT code, 6 runs (163 atoms): 90 to 1,180 s each on 4 vCPUs (AMD EPYC, AMD EPYC 9755, Intel Xeon).", "rough r²SCAN bands, with their saddles and descents, in our DFT code, 32 runs (163 atoms): 209 to 9,826 s each on 4 vCPUs (AMD EPYC, AMD EPYC 9755, Intel Xeon).", "r²SCAN saddle search and single point, in our DFT code, 2 runs (163 atoms): 392 to 563 s each on 8 vCPUs (Intel Xeon).", "single points in HSE06, DD-PBE0, HISS, with the search for lower states, in our DFT code, 4 runs (163 atoms): 38 to 53 s each on one H100.", "HSE06 saddle search and single point, in our DFT code, 2 runs (163 atoms): 27 to 28 s each on one H100.", "r²SCAN relaxation and single point, in our DFT code, 2 runs (163 atoms): 344 to 478 s each on 8 vCPUs (Intel Xeon).", "HSE06 relaxation and single point, in our DFT code, 2 runs (163 atoms): 22 to 23 s each on one H100.", "the whole cell's rough r²SCAN force constants, by finite differences, in our DFT code, 3 runs (163 atoms): 169 to 195 s each on one H100."]}